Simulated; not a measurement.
{"formula": "Mg2TaN3", "space_group": "C2/m", "property": "infrared spectrum", "method": {"name": "r²SCAN, from the harmonic vibrations at Γ and the Born charges", "program": "dft", "known_error": "In our tests of r²SCAN on 200 measured infrared and Raman lines of 41 crystals, half of the frequencies were within 1.6% and nine in ten within 7%, soft ones worst, but no intensity was compared with a measurement."}, "notes": ["By symmetry, the optical modes are 7Ag + 8Bg, seen in Raman spectra alone; and 7Au + 11Bu, seen in infrared spectra alone.", "The lines are at their harmonic, transverse frequencies. Stability away from Γ wasn't calculated. Only some are described one by one, mostly the strongest. Intensities are areas, averaged over directions and for a mole of the formula as it's written. A relative one has the largest as 100, and is null where symmetry forbids the line. Brackets give the direction of the field that is absorbed. Only the main shares of the kinetic energy are given. A line with no motion named may still stretch bonds.", "The values leave out spin–orbit coupling.", "The remaining notes are on the crystal's structure and ground state.", "The gap in r²SCAN is typically 20 to 30% too narrow, by our tests."], "structure": {"cell": {"a": 5.35, "b": 9.251, "c": 5.352, "beta": 109.66}, "sites": [["Mg", "2a", 0, 0, 0], ["Mg", "2d", 0, 0.5, 0.5], ["Mg", "4g", 0, 0.3372, 0], ["Ta", "4h", 0, 0.168, 0.5], ["N", "4i", 0.2309, 0, 0.7377], ["N", "8j", 0.2478, 0.1742, 0.2672]], "relaxed_in": "r²SCAN", "starting_structure": "a guess, made by putting other elements into another crystal's structure, and relaxing or resizing it with learned potentials"}, "values": {"infrared_active_lines": 18, "strongest_line_cm-1": 283, "its_intensity_km_per_mol": 1964, "total_intensity_km_per_mol": 10878, "highest_polar_longitudinal_frequency_cm-1": 734, "lines": [{"frequency_cm-1": 36, "symmetry": "Bg", "relative_intensity": null, "raman_active": true, "kinetic_energy": "Ta 98%"}, {"frequency_cm-1": 129, "symmetry": "Bu (⊥ b)", "relative_intensity": 49, "raman_active": false, "kinetic_energy": "Mg 44%, Ta 29%, N 27%"}, {"frequency_cm-1": 141, "symmetry": "Au (∥ b)", "relative_intensity": 49, "raman_active": false, "kinetic_energy": "Mg 42%, Ta 30%, N 29%"}, {"frequency_cm-1": 283, "symmetry": "Bu (⊥ b)", "relative_intensity": 100, "raman_active": false, "kinetic_energy": "Mg 61%, N 38%", "motion": "stretches Mg–N"}, {"frequency_cm-1": 341, "symmetry": "Bu (⊥ b)", "relative_intensity": 47, "raman_active": false, "kinetic_energy": "Mg 76%, N 22%", "motion": "stretches Mg–N"}, {"frequency_cm-1": 351, "symmetry": "Au (∥ b)", "relative_intensity": 45, "raman_active": false, "kinetic_energy": "Mg 73%, N 25%"}, {"frequency_cm-1": 368, "symmetry": "Au (∥ b)", "relative_intensity": 64, "raman_active": false, "kinetic_energy": "Mg 78%, N 20%", "motion": "stretches Mg–N"}, {"frequency_cm-1": 376, "symmetry": "Bu (⊥ b)", "relative_intensity": 59, "raman_active": false, "kinetic_energy": "Mg 77%, N 22%", "motion": "stretches Mg–N"}, {"frequency_cm-1": 399, "symmetry": "Bu (⊥ b)", "relative_intensity": 50, "raman_active": false, "kinetic_energy": "Mg 77%, N 22%"}, {"frequency_cm-1": 730, "symmetry": "Au (∥ b)", "relative_intensity": 0, "raman_active": false, "kinetic_energy": "N 100%", "motion": "stretches Ta–N"}], "all_absorbing_lines_cm-1": [129, 141, 228, 281, 283, 297, 341, 351, 368, 376, 399, 447, 481, 523, 549, 569, 587, 730], "their_relative_intensities": [49, 49, 3, 44, 100, 13, 47, 45, 64, 59, 50, 18, 5, 1, 2, 3, 3, 0]}, "ground_state": {"method": "r²SCAN", "program": "dft", "energy_above_hull_meV_per_atom": 0, "magnetic_order": "none"}, "notes_on_the_results": {"notes": ["The Born charges, as means over directions and each element's atoms, are 2.16 for Mg, 6.56 for Ta and −3.63 for N."]}, "run_times": {"this_property": ["r²SCAN DFPT Γ-point phonons, permittivity and Born charges with their ground state (12 atoms, 5×5×5 k-mesh, 6×6×6 k-mesh for the field's response in a reduced basis): 4.0 min on 16 vCPUs (AMD EPYC)."]}}